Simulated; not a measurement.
{"formula": "Fr2Ag2TiS4", "space_group": "P4_2/mcm", "property": "orbital make-up of the electronic states", "method": {"name": "r²SCAN+rVV10, with Löwdin's projections of the states", "program": "our DFT code", "known_error": "In our tests on 61 crystals, our DFT code and VASP agreed within 0.05 eV on a centre and 1 point on a share nine times in ten, but another choice of orbitals often changes a share by 10 to 60% of itself, and typically moves a centre by 0.1 eV, or by 0.3 for an early metal's d and 0.7 for a metal's p."}, "notes": ["Our DFT code projects the states on free atoms' orbitals, made orthogonal by Löwdin's method, and our own script averages over energy, so counts and shares are approximate.", "A shell's centre is the mean energy of the middle 80% of its filled states, over all its element's atoms, and its marks are the means around their 10% and 90% points. Its count includes its share of the bonds, so a formally empty shell has one too.", "Energies are from the valence-band top, and states are counted down to −12 eV, or −17 for Ti 3d and S 3p. A shell may have gaps between its marks, so its centre is a mean and needn't be a level. Weight in a distant band can pull a mark far out, and the centre too.", "The shares of the highest filled and the lowest empty state are means over any states that are degenerate with them. Those within 0.3 eV can differ, since a flatter band nearby can outweigh that state.", "The rest of the states lies in shells that aren't named, such as most elements' outer s, or in no orbital, as between the atoms. Most metals' empty p shells aren't projected on, so their neighbours' counts and shares take in part of that weight.", "The values leave out spin–orbit coupling.", "The remaining notes are on the crystal's structure and ground state.", "Nearly all the compounds of Fr from which the hull is built are copies of like elements' compounds, so a missing competing phase is likelier than usual.", "r²SCAN+rVV10 puts Cu's and Ag's filled d levels too high, so such a compound's gap is typically 0.6 to 1.1 eV too narrow, and can close."], "structure": {"cell": {"a": 6.045, "c": 13.833}, "sites": [["Fr", "4i", 0.2701, 0.2701, 0], ["Ag", "4e", 0, 0.5, 0.25], ["Ti", "2b", 0, 0, 0.25], ["S", "8o", 0.2154, 0.2154, 0.3488]], "relaxed_in": "r²SCAN+rVV10", "starting_structure": "a guess, made by putting other elements into another crystal's structure, with its cell estimated from like compounds, by learned potentials and a fit to DFT's volumes"}, "values": {"filled_shells": {"Ag 4d": {"electrons_per_atom": 9.8, "centre_eV": -3.58, "lower_mark_eV": -4.6, "upper_mark_eV": -1.5}, "Ti 3d": {"electrons_per_atom": 2.8, "centre_eV": -2.57, "lower_mark_eV": null, "upper_mark_eV": -1.5}, "S 3p": {"electrons_per_atom": 4.9, "centre_eV": -2.54, "lower_mark_eV": -4.6, "upper_mark_eV": -0.7}}, "shares_within_0.3_eV_of_the_valence_band_top_percent": {"S 3p": 69, "Ag 4d": 27, "the rest": 3}, "shares_within_0.3_eV_of_the_conduction_band_bottom_percent": {"Ti 3d": 64, "S 3p": 16, "Ag 4d": 2, "the rest": 18}, "shares_of_the_highest_filled_state_percent": {"S 3p": 71, "Ag 4d": 27, "the rest": 2}, "shares_of_the_lowest_empty_state_percent": {"Ti 3d": 57, "S 3p": 14, "the rest": 29}}, "ground_state": {"method": "r²SCAN+rVV10", "program": "our DFT code", "energy_above_hull_meV_per_atom": 0, "magnetic_order": "none"}, "notes_on_the_results": {"notes": ["Part of Ti 3d lies far down, among the s bands, which pull its lower mark down to −7.2 eV, so that isn't given as a value."]}, "run_times": {"this_property": ["Our DFT code, r²SCAN+rVV10 single point with density of states (18 atoms, 48 k-points, 324-point k-mesh for the density of states): 48 s on 16 vCPUs (Intel Xeon)."]}}